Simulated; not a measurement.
{"formula": "La3Y2Ga3O12", "space_group": "Ia-3d", "property": "phonon spectrum", "method": {"name": "harmonic phonons by finite displacements in r²SCAN", "program": "The DFT code for the forces and phonopy 4.13 for the interpolation, with our own scripts for the force constants and sums", "known_error": "In our tests of r²SCAN on insulators without moments, the highest optical frequency at Γ, without any longitudinal shift, was typically 1.3% from the measured one (91 crystals) and the entropy at 298 K 1.2% (62), with nine in ten within about 6 and 4%, but one soft polar mode was 30% too low."}, "notes": ["The force constants are from frozen waves at 2 distinct wavevectors, on a superlattice that is at least 13 Å across.", "The LO–TO splitting is from Born charges and ε∞ found by perturbation theory with r²SCAN.", "The sums over the modes are given whether or not the crystal survives to each temperature, and leave out anharmonicity and thermal expansion.", "An instability between the calculated wavevectors could be missed, as could a weak one to a uniform strain.", "The Debye temperature is that of a Debye spectrum with the same mean frequency, and can lie far from the usual one, which rests on the sound waves.", "The dispersion's lines are in the reciprocal axes of the conventional cell, and run from Γ up to the wave that doubles the primitive cell. A point with * is interpolated, which is least sure for the lowest branches, and can make a real mode imaginary. At ζ = 0 the longitudinal modes have their shift for that direction. Only the lowest and the highest modes are listed, and … stands for the rest.", "The remaining notes are on the crystal's structure and ground state.", "The gap in r²SCAN is typically 20 to 30% too narrow, by our tests."], "structure": {"cell": {"a": 13.125}, "sites": [["La", "24c", 0.125, 0, 0.25], ["Y", "16a", 0, 0, 0], ["Ga", "24d", 0.375, 0, 0.25], ["O", "96h", 0.0322, 0.057, 0.6583]], "relaxed_in": "r²SCAN", "starting_structure": "a guess, made by putting other elements into another crystal's structure, and relaxing or resizing it with learned potentials"}, "values": {"has_imaginary_modes": false, "highest_frequency_cm-1": 685, "optical_frequencies_at_gamma_cm-1": [67, 67, 67, 71, 71, 71, 101, 101, 101, 101, 103, 103, 103, 103, 106, 106, 106, 108, 108, 108, 108, 108, 109, 109, 109, 112, 112, 112, 122, 122, 123, 123, 123, 129, 129, 129, 144, 144, 145, 145, 145, 151, 151, 151, 152, 152, 152, 157, 157, 157, 166, 166, 166, 166, 166, 166, 169, 169, 169, 175, 175, 175, 184, 184, 184, 194, 194, 194, 202, 204, 204, 204, 208, 208, 208, 212, 212, 212, 216, 216, 216, 223, 228, 228, 229, 229, 230, 232, 232, 232, 247, 247, 247, 253, 253, 253, 260, 260, 260, 262, 262, 262, 264, 264, 264, 271, 271, 271, 284, 285, 285, 285, 292, 292, 292, 293, 293, 293, 296, 296, 303, 306, 308, 308, 314, 314, 322, 322, 322, 330, 330, 330, 332, 332, 332, 332, 332, 332, 333, 333, 333, 340, 340, 340, 343, 346, 346, 346, 353, 353, 353, 366, 366, 366, 382, 382, 382, 384, 384, 391, 391, 391, 392, 399, 399, 414, 414, 414, 419, 419, 419, 432, 432, 432, 445, 445, 445, 454, 454, 458, 458, 458, 462, 462, 478, 478, 478, 481, 506, 514, 514, 514, 523, 523, 523, 534, 534, 534, 538, 538, 538, 548, 548, 548, 569, 569, 569, 571, 571, 571, 576, 576, 583, 583, 583, 597, 597, 616, 616, 616, 640, 651, 654, 654, 663, 663, 663, 664, 664, 664, 664, 664, 667, 672, 672, 672, 685], "frequencies_at_zone_boundary_cm-1": {"H": [65, 65, 65, 65, 65, 65, 69, 69, 69, 69, 69, 69, 97, 97, 97, 97, 97, 97, 107, 107, 107, 107, 121, 121, 121, 121, 121, 121, 124, 124, 124, 124, 131, 131, 134, 134, 134, 134, 134, 134, 136, 136, 136, 136, 136, 136, 156, 156, 156, 156, 157, 157, 157, 157, 157, 157, 157, 157, 168, 168, 168, 168, 168, 168, 170, 170, 199, 199, 199, 199, 199, 199, 211, 211, 212, 212, 212, 212, 216, 216, 216, 216, 216, 216, 225, 225, 225, 225, 225, 225, 238, 238, 238, 238, 238, 238, 258, 258, 258, 258, 261, 261, 263, 263, 263, 263, 263, 263, 279, 279, 279, 279, 279, 279, 297, 297, 297, 297, 297, 297, 310, 310, 310, 310, 310, 310, 315, 315, 318, 318, 318, 318, 329, 329, 329, 329, 329, 329, 332, 332, 336, 336, 336, 336, 336, 336, 338, 338, 338, 338, 347, 347, 347, 347, 347, 347, 382, 382, 382, 382, 382, 382, 408, 408, 408, 408, 408, 408, 422, 422, 422, 422, 426, 426, 426, 426, 426, 426, 453, 453, 454, 454, 454, 454, 454, 454, 481, 481, 481, 481, 481, 481, 514, 514, 514, 514, 535, 535, 535, 535, 541, 541, 541, 541, 541, 541, 555, 555, 566, 566, 566, 566, 566, 566, 600, 600, 600, 600, 600, 600, 643, 643, 650, 650, 650, 650, 650, 650, 658, 658, 658, 658, 658, 658, 675, 675, 675, 675, 675, 675]}, "dispersion_cm-1": {"(ζ, 0, 0)": {"ζ = 0": [0, 0, 0, 67, 67, 69, 71, 71, 71, 101, 101, 101, 101, 103, 103, 103, 103, 106, 106, 106, 108, 108, 108, 108, 108, 109, 109, 109, 112, 112, 112, 122, 122, "…", 664, 664, 664, 664, 664, 667, 672, 672, 672, 685], "ζ = 1/2*": [37, 37, 66, 70, 70, 75, 78, 78, 80, 82, 86, 86, 88, 90, 93, 93, 100, 103, 107, 107, 108, "…", 669, 672, 673, 673, 674, 683], "ζ = 1": [65, 65, 65, 65, 65, 65, 69, 69, 69, 69, 69, 69, 97, 97, 97, 97, 97, 97, 107, 107, 107, 107, 121, 121, 121, 121, 121, 121, 124, 124, 124, 124, 131, 131, 134, 134, 134, 134, 134, 134, 136, 136, 136, 136, 136, 136, 156, 156, 156, 156, 157, 157, 157, 157, 157, 157, 157, 157, 168, 168, 168, 168, 168, 168, 170, 170, "…", 600, 600, 600, 600, 600, 600, 643, 643, 650, 650, 650, 650, 650, 650, 658, 658, 658, 658, 658, 658, 675, 675, 675, 675, 675, 675]}, "(ζ, ζ, 0)": {"ζ = 0": [0, 0, 0, 67, 67, 69, 71, 71, 71, 101, 101, 101, 101, 103, 103, 103, 103, 106, 106, 106, 108, 108, 108, 108, 108, 109, 109, 109, 112, 112, 112, 122, 122, "…", 664, 664, 664, 664, 664, 667, 672, 672, 672, 685], "ζ = 1/4*": [27, 33, 54, 66, 72, 72, 73, 73, 76, 89, 91, 94, 96, 96, 97, 99, "…", 669, 671, 672, 675, 684], "ζ = 1/2*": [51, 51, 63, 63, 78, 78, 81, 81, 84, 84, 87, 87, 90, 90, 91, 91, 103, 103, 105, 105, 109, 109, 110, 110, 115, 115, 116, 116, 122, 122, "…", 662, 662, 667, 667, 671, 671, 671, 671, 680, 680]}, "(ζ, ζ, ζ)": {"ζ = 0": [0, 0, 0, 67, 67, 69, 71, 71, 71, 101, 101, 101, 101, 103, 103, 103, 103, 106, 106, 106, 108, 108, 108, 108, 108, 109, 109, 109, 112, 112, 112, 122, 122, "…", 664, 664, 664, 664, 664, 667, 672, 672, 672, 685], "ζ = 1/2*": [68, 68, 68, 68, 76, 76, 76, 76, 86, 86, 86, 86, 89, 89, 89, 89, 103, 103, 103, 103, 116, 116, 116, 116, 119, 119, 119, 119, 122, 122, 122, 122, 126, 126, 126, 126, 131, 131, 131, 131, 131, 131, 131, 131, 144, 144, 144, 144, 148, 148, 148, 148, 155, 155, 155, 155, 160, 160, 160, 160, "…", 639, 639, 639, 639, 651, 651, 651, 651, 659, 659, 659, 659, 669, 669, 669, 669, 678, 678, 678, 678], "ζ = 1": [65, 65, 65, 65, 65, 65, 69, 69, 69, 69, 69, 69, 97, 97, 97, 97, 97, 97, 107, 107, 107, 107, 121, 121, 121, 121, 121, 121, 124, 124, 124, 124, 131, 131, 134, 134, 134, 134, 134, 134, 136, 136, 136, 136, 136, 136, 156, 156, 156, 156, 157, 157, 157, 157, 157, 157, 157, 157, 168, 168, 168, 168, 168, 168, 170, 170, "…", 600, 600, 600, 600, 600, 600, 643, 643, 650, 650, 650, 650, 650, 650, 658, 658, 658, 658, 658, 658, 675, 675, 675, 675, 675, 675]}}, "density_of_states": {"bin_width_cm-1": 40, "percent_of_modes": [0, 3, 9, 11, 7, 9, 7, 9, 10, 4, 6, 5, 2, 6, 4, 2, 7, 0]}, "mean_frequency_cm-1": 322, "mean_frequency_by_element_cm-1": {"La": 136, "Y": 203, "Ga": 244, "O": 408}, "debye_temperature_of_the_mean_frequency_K": 618, "widest_gap_cm-1": 8, "branch_groups": [{"branches": 192, "range_cm-1": [0, 506], "kinetic_energy_percent": {"O": 52, "La": 19, "Ga": 17, "Y": 12}}, {"branches": 48, "range_cm-1": [514, 685], "kinetic_energy_percent": {"O": 91}}], "zero_point_energy_meV_per_atom": 59.9, "vibrational_free_energy_meV_per_atom": {"50 K": 60, "100 K": 58, "200 K": 48, "298 K": 30, "600 K": -62, "1000 K": -240}, "vibrational_entropy_J_per_K_mol_atoms": {"50 K": 1.3, "100 K": 5.2, "200 K": 13.8, "298 K": 21.1, "600 K": 36.5, "1000 K": 48.7}, "isochoric_heat_capacity_J_per_K_mol_atoms": {"50 K": 3.1, "100 K": 8.6, "200 K": 16.3, "298 K": 19.9, "600 K": 23.4, "1000 K": 24.4}, "isochoric_specific_heat_at_298_K_J_per_g_K": 0.401, "mean_on_site_force_constant_N_per_m": {"La": 186, "Y": 265, "Ga": 332, "O": 179}, "rms_displacement_along_one_axis_at_298_K_Å": {"La": 0.07, "Y": 0.068, "Ga": 0.067, "O": 0.08}, "rms_displacement_along_one_axis_at_0_K_Å": {"La": 0.033, "Y": 0.035, "Ga": 0.037, "O": 0.056}}, "ground_state": {"method": "r²SCAN", "program": "dft", "energy_above_hull_meV_per_atom": 0, "magnetic_order": "none"}, "notes_on_the_results": {"notes": ["The optical frequencies at Γ are without the shift of the longitudinal modes, which takes none above the highest.", "The zone's boundary is listed only where a wave doubles the cell. The softest mode there has 48% of its kinetic energy on La, 21% on Y, 17% on Ga and 13% on O."]}, "run_times": {"this_property": ["r²SCAN single point (80 atoms, 2×2×2 k-mesh): 29 s on 4 vCPUs (Intel Xeon).", "r²SCAN single point, 18 runs: from 31 s (80 atoms, 2×2×2 k-mesh) to 2.0 min (160 atoms, 4 k-points) on 16 vCPUs (Intel Xeon), summing to 18 min.", "r²SCAN DFPT permittivity and Born charges with their ground state (80 atoms, 2×2×2 k-mesh, further k-points of its own for the field's response): 59 s on 16 vCPUs (Intel Xeon).", "phonopy, phonon spectrum and thermal properties from given force constants (80 atoms): 10 s on 4 vCPUs (AMD EPYC).", "phonopy, phonon density of states from given force constants (80 atoms): 2 s on 4 vCPUs (AMD EPYC).", "phonopy, phonon dispersion from given force constants (80 atoms): 3 s on 4 vCPUs (AMD EPYC).", "Together these used 5.2 vCPU-hours."]}}